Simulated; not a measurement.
{"film": "amorphous In–Ga–Zn oxide (In:Ga:Zn = 1:2:1)", "defect": "an added H₂ molecule", "series": "H₂ molecules in amorphous In–Ga–Zn oxide (In:Ga:Zn = 1:2:1), from site to site", "method": "Plane-wave PAW DFT in our DFT code, at the one k-point (¼, ¼, ¼) and at the film's own fixed lattice. r²SCAN found the structures, with the middle of a smooth cutoff at 330 eV in the searches and then at 540 eV. HSE06, DD-PBE0 and HISS are single points at those structures, at 510 eV. DD-PBE0 has 1/ε∞ = 0.287 of exact exchange, by the film's calculated ε∞, and HISS is a double range-separated hybrid. An even number of electrons was relaxed without spin, and then tested for a lower magnetic state in r²SCAN, but in the hybrids only at saddles with a narrow gap. \"HSE06, relaxed\" is no single point, but has each structure converged again in HSE06. At each charge DFT relaxed starting structures about the site, and for a full shell that stayed there a learned potential proposed more. The lowest form at the site was taken, which needn't be the lowest in the cell. Where hops were searched, it then settled, step by step, into any lower minimum that it reaches with its electrons kept, either over less than 0.2 eV or, if that minimum is no hop away, by a way no higher than its lowest hop. Values are for the settled form unless they say otherwise. Only intact H₂ was searched, and a split pair may lie lower. Its turning is treated as a harmonic vibration, which is crude in a wide void. A hop moves an O or H by over 1.5 Å to another site, or changes what an H is bonded to. It keeps any trapped electrons at every minimum and saddle on its way, and in r²SCAN has a barrier back of at least 0.15 eV. Its barrier is r²SCAN's highest saddle over the start, with no zero-point energy or correction for images. Where it has several, those within 0.1 eV of that one were tested too, and some lower ones, as where its prefactor is large. Its rate adds the waiting time over any of them that lengthens the wait by a quarter or more in some method. An untested one may still be the slowest. A rate is along that one way, and counts no time in any minimum but the start. A hop's end may fall further. A single hop may be undone, so these aren't the activation energies of diffusion. Climbing-image nudged elastic bands (NEBs) ran towards the likeliest neighbouring minima. A saddle was sought at each hump, and any that converged was relaxed down both sides, until saddles, or NEBs with no hump, joined the two ends, or a few rounds had run. The lowest hops found are given, with each sort of end in turn. Rates are from harmonic transition-state theory with quantum modes and no thermal expansion, times Skodje and Truhlar's tunnelling factor for a parabolic barrier. A prefactor is one saddle's rate divided by exp(−barrier/kT), so it includes the zero-point energy, which the barrier leaves out. Every method's rate has r²SCAN's prefactor, in which any other mode within 15 cm⁻¹ of zero counts as 15. The modes are the whole cell's, at the lower cutoff. Structures and charges are r²SCAN's. In, Ga and Zn count as bonded to O within 2.65, 2.35 and 2.5 Å, and to H within 2.45, 2.2 and 2.25. A bond to O is broken or made if it passes that by 0.15 Å on both sides. Coordinates are in Å from the O, the vacant site, the H or the middle of two H.", "film's_making": "The film is modelled by 8 cubic, periodic and stoichiometric cells of 171 atoms, with no surface and no hydrogen of their own. A learned potential cooled each from a melt, at 10 K/ps from 1,900 to 700 K, at no pressure. r²SCAN relaxed the cells to zero pressure, though a cube keeps a shear stress of about 1 GPa, and aged them: it put a vacancy (neutral, and +2) or a proton at each O, or a hydride beside each metal atom, relaxed, undid that and relaxed again, and kept any form that was over 0.04 eV lower with no O–O or metal–metal bond. A wider search can still find lower ones. A sputtered or ALD film isn't made so, and its structure may differ.", "known_errors": "At 34 sites r²SCAN's search was repeated with twice the effort and another seed. Of their 50 lowest barriers, 37 stayed within 0.05 eV. The rest moved by a median of 24%, and three several-fold, mostly as the defect began in another form. At the full cutoff and with opposite finite differences, 12 hops' r²SCAN prefactors moved by 0.08 of a decade (root mean square; 20%), but the harmonic approximation itself wasn't tested. Converged again in cells eight times as large, in r²SCAN at the lower cutoff, 61 barriers moved by 0.10 eV (root mean square; 12% of their mean), and most where the defect rearranges the film widely. Nine more had saddles whose filled level lay over r²SCAN's conduction edge or within 0.3 eV of it, and at least four of those ionised. Even with their electrons kept at the defect, the nine fell by 25% on average (17% in HSE06 at those structures), and two by over 75%. At the same structures, 31 r²SCAN barriers differed in VASP by 0.05 eV (root mean square; 6%). Against the RPA at the same structures, 36 barriers of defects with H were on average 12% lower in r²SCAN, and 7 to 8% in HSE06 and DD-PBE0, while HISS's scattered by 12%. For 24 of bare vacancies, the root mean square difference was 5% in HSE06 and DD-PBE0, 10% in r²SCAN and 14% in HISS.", "lab_check": "We found no measured barrier or rate that is known to be this defect's, so these values are unchecked. Models of films' anneals and transistors' drift that were built on like calculations have missed their tests against measurements.", "cell": {"atoms": "In18 Ga36 Zn18 O99", "side_Å": 12.86, "film's_density_g/cm³": 5.66}, "site": "cell 1, site 104, an O that was chosen beside its cell's widest void", "charges": [{"charge": "0", "start": {"hydrogen_is": "H₂", "hydrogen": [{"nearest_O_Å": 2.422, "other_H_Å": 0.747, "Bader_charge_e": -0.05}, {"nearest_O_Å": 2.172, "other_H_Å": 0.747, "Bader_charge_e": 0.03}]}, "search": "33 relaxations at neighbouring places, 23 NEBs and 26 saddles", "hops": [{"hop": "from H₂ to one H on metal and a hydroxyl", "saddles_on_the_way": 1, "H_moves_Å": [0.98, 0.92], "film's_change": {"furthest_move": "O by 0.39 Å", "bonds_made": "1 Zn–O"}, "saddle": {"its_unstable_mode_moves_most": "H", "hydrogen": [{"nearest_O_Å": 2.256, "its_metals": "Ga at 2.10 Å (5 O)", "other_H_Å": 1.084, "Bader_charge_e": -0.46}, {"nearest_O_Å": 1.182, "next_O_Å": 2.77, "between_those_O_Å": 2.91, "nearest_O's_metals": "Zn at 2.01 Å (4 O), In at 2.11 Å (5 O), In at 2.40 Å (6 O)", "other_H_Å": 1.084, "Bader_charge_e": 0.44}], "atoms_within_3.5_Å_of_the_moving_H_xyz": "H 0.00 0.00 0.00; H -0.65 -0.83 -0.27; O 0.87 0.75 0.28; Zn 2.14 -0.72 0.78; In 1.26 2.00 -1.39; O -1.60 1.72 1.47; O -0.53 -0.89 2.80; O 1.74 -1.27 -2.15; Ga 0.14 -0.82 -2.98; In 0.18 2.75 1.42; O 1.68 -2.61 0.62; Ga -1.83 -2.40 -0.99; O 0.19 1.03 -3.09; Ga -1.86 0.42 2.71; O -1.55 -1.36 -2.62; In 0.04 -2.94 1.89", "imaginary_wavenumber_cm⁻¹": 906}, "end": {"hydrogen_is": "one H on metal and a hydroxyl", "hydrogen": [{"nearest_O_Å": 2.516, "its_metals": "Ga at 1.70 Å (5 O)", "other_H_Å": 1.622, "Bader_charge_e": -0.51}, {"nearest_O_Å": 0.992, "next_O_Å": 2.54, "between_those_O_Å": 2.88, "nearest_O's_metals": "Zn at 2.05 Å (4 O), In at 2.16 Å (5 O), In at 2.46 Å (6 O)", "other_H_Å": 1.622, "Bader_charge_e": 0.58}]}, "end_over_the_start_eV": {"r²SCAN": 0.45, "HSE06": 0.43, "DD-PBE0": 0.45, "HISS": 0.55, "HSE06, relaxed": 0.42}, "barrier_eV": {"r²SCAN": 0.64, "HSE06": 0.69, "DD-PBE0": 0.72, "HISS": 0.87, "HSE06, relaxed": 0.69}, "barrier's_range_across_methods": {"eV": 0.22, "percent_of_their_mean": 31}, "zero-point_change_eV": -0.09, "rates": {"100 °C": {"prefactor_THz": 82.0, "log10_of_the_rate_per_second": {"r²SCAN": 5.2, "HSE06": 4.6, "DD-PBE0": 4.2, "HISS": 2.2, "HSE06, relaxed": 4.6}, "range_in_decades": 3.0, "H's_rate_over_D's": 3.9}, "250 °C": {"prefactor_THz": 26.0, "log10_of_the_rate_per_second": {"r²SCAN": 7.2, "HSE06": 6.8, "DD-PBE0": 6.4, "HISS": 5.1, "HSE06, relaxed": 6.8}, "range_in_decades": 2.2, "H's_rate_over_D's": 3.0}, "400 °C": {"prefactor_THz": 13.0, "log10_of_the_rate_per_second": {"r²SCAN": 8.3, "HSE06": 8.0, "DD-PBE0": 7.7, "HISS": 6.6, "HSE06, relaxed": 8.0}, "range_in_decades": 1.7, "H's_rate_over_D's": 2.5}}}, {"hop": "from H₂ to one H on metal and a hydroxyl", "saddles_on_the_way": 1, "H_moves_Å": [2.61, 2.51], "film's_change": {"furthest_move": "O by 0.60 Å", "move_over_0.5_Å": "1 O", "bonds_broken": "1 In–O", "bonds_made": "1 In–O"}, "saddle": {"its_unstable_mode_moves_most": "H", "hydrogen": [{"nearest_O_Å": 1.437, "next_O_Å": 2.69, "between_those_O_Å": 3.58, "nearest_O's_metals": "Ga at 1.81 Å (4 O), Ga at 1.83 Å (4 O)", "its_metals": "In at 2.43 Å (5 O)", "other_H_Å": 0.841, "Bader_charge_e": 0.3}, {"nearest_O_Å": 2.277, "its_metals": "Zn at 1.97 Å (4 O), In at 2.29 Å (5 O)", "other_H_Å": 0.841, "Bader_charge_e": -0.3}], "atoms_within_3.5_Å_of_the_moving_H_xyz": "H 0.00 0.00 0.00; H -0.28 0.26 0.75; Zn 1.89 0.45 -0.36; O -0.83 0.63 2.03; In 0.18 -2.12 0.85; O 1.67 -1.57 -0.51; O 0.99 2.19 -0.64; O -1.85 -1.78 -0.14; Ga -2.06 -1.37 -1.99; O -0.30 -2.30 -2.35; O 2.95 0.06 1.65; Ga -2.22 1.80 1.86; O -1.85 2.92 0.48", "imaginary_wavenumber_cm⁻¹": 464}, "end": {"hydrogen_is": "one H on metal and a hydroxyl", "hydrogen": [{"nearest_O_Å": 0.987, "next_O_Å": 2.91, "between_those_O_Å": 2.8, "nearest_O's_metals": "Ga at 1.87 Å (4 O), Ga at 1.87 Å (4 O)", "other_H_Å": 1.336, "Bader_charge_e": 0.58}, {"nearest_O_Å": 2.259, "its_metals": "Zn at 1.80 Å (4 O), In at 1.88 Å (5 O)", "other_H_Å": 1.336, "Bader_charge_e": -0.46}]}, "end_over_the_start_eV": {"r²SCAN": 0.23, "HSE06": 0.23, "DD-PBE0": 0.24, "HISS": 0.36, "HSE06, relaxed": 0.22}, "barrier_eV": {"r²SCAN": 0.82, "HSE06": 0.86, "DD-PBE0": 0.89, "HISS": 1.01, "HSE06, relaxed": 0.86}, "barrier's_range_across_methods": {"eV": 0.2, "percent_of_their_mean": 22}, "zero-point_change_eV": -0.02, "rates": {"100 °C": {"prefactor_THz": 21.0, "log10_of_the_rate_per_second": {"r²SCAN": 2.3, "HSE06": 1.7, "DD-PBE0": 1.3, "HISS": -0.3, "HSE06, relaxed": 1.7}, "range_in_decades": 2.6, "H's_rate_over_D's": 1.7}, "250 °C": {"prefactor_THz": 15.0, "log10_of_the_rate_per_second": {"r²SCAN": 5.3, "HSE06": 4.9, "DD-PBE0": 4.6, "HISS": 3.4, "HSE06, relaxed": 4.9}, "range_in_decades": 1.9, "H's_rate_over_D's": 1.7}, "400 °C": {"prefactor_THz": 12.0, "log10_of_the_rate_per_second": {"r²SCAN": 7.0, "HSE06": 6.6, "DD-PBE0": 6.4, "HISS": 5.5, "HSE06, relaxed": 6.6}, "range_in_decades": 1.5, "H's_rate_over_D's": 1.7}}}, {"hop": "H₂ moves to another place", "saddles_on_the_way": 1, "H_moves_Å": [3.79, 2.67], "film's_change": {"furthest_move": "Zn by 0.67 Å", "move_over_0.5_Å": "1 Zn", "bonds_broken": "1 Zn–O", "bonds_made": "1 Zn–O"}, "saddle": {"its_unstable_mode_moves_most": "H", "hydrogen": [{"nearest_O_Å": 1.924, "its_metals": "In at 2.41 Å (5 O)", "other_H_Å": 0.756, "Bader_charge_e": -0.06}, {"nearest_O_Å": 1.803, "its_metals": "Zn at 2.00 Å (4 O)", "other_H_Å": 0.756, "Bader_charge_e": 0.04}], "atoms_within_3.5_Å_of_the_moving_H_xyz": "H 0.00 0.00 0.00; H -0.04 0.44 -0.61; O -1.39 -0.43 1.26; Zn 1.63 -0.03 -1.61; In -0.34 -2.37 0.23; O 0.75 1.77 -1.55; O 1.20 -1.99 -1.16; Ga -2.43 1.09 1.07; O 2.83 -0.54 1.08; O -2.04 2.32 -0.22; O 0.71 2.63 1.56; In 2.13 1.09 2.08; Ga -0.81 -0.88 2.94; O -2.19 -2.30 -0.90; In -0.23 3.35 -0.36; O 0.96 -0.39 3.24", "imaginary_wavenumber_cm⁻¹": 357}, "end": {"hydrogen_is": "H₂", "hydrogen": [{"nearest_O_Å": 2.009, "its_metals": "Zn at 2.10 Å (4 O), In at 2.28 Å (5 O)", "other_H_Å": 0.759, "Bader_charge_e": -0.05}, {"nearest_O_Å": 2.073, "other_H_Å": 0.759, "Bader_charge_e": 0.04}]}, "end_over_the_start_eV": {"r²SCAN": 0.53, "HSE06": 0.52, "DD-PBE0": 0.5, "HISS": 0.47, "HSE06, relaxed": 0.51}, "barrier_eV": {"r²SCAN": 0.96, "HSE06": 0.96, "DD-PBE0": 0.96, "HISS": 1.0, "HSE06, relaxed": 0.95}, "barrier's_range_across_methods": {"eV": 0.05, "percent_of_their_mean": 5}, "zero-point_change_eV": 0.0, "rates": {"100 °C": {"prefactor_THz": 39.0, "log10_of_the_rate_per_second": {"r²SCAN": 0.7, "HSE06": 0.7, "DD-PBE0": 0.6, "HISS": 0.0, "HSE06, relaxed": 0.7}, "range_in_decades": 0.7, "H's_rate_over_D's": 1.3}, "250 °C": {"prefactor_THz": 42.0, "log10_of_the_rate_per_second": {"r²SCAN": 4.4, "HSE06": 4.4, "DD-PBE0": 4.4, "HISS": 3.9, "HSE06, relaxed": 4.4}, "range_in_decades": 0.5, "H's_rate_over_D's": 1.4}, "400 °C": {"prefactor_THz": 42.0, "log10_of_the_rate_per_second": {"r²SCAN": 6.5, "HSE06": 6.5, "DD-PBE0": 6.5, "HISS": 6.1, "HSE06, relaxed": 6.5}, "range_in_decades": 0.4, "H's_rate_over_D's": 1.4}}}]}], "note_on_the_runs": "A run of rough relaxations has up to four, with the time of all and the steps of the longest.", "run_times": ["rough r²SCAN relaxations of a search, in our DFT code, 9 runs (173 atoms): 77 to 613 s each on 8 vCPUs (AMD EPYC).", "rough r²SCAN bands, with their saddles and descents, in our DFT code, 23 runs (173 atoms): 559 to 2,492 s each on 8 vCPUs (AMD EPYC).", "r²SCAN saddle search and single point, in our DFT code, 3 runs (173 atoms): 302 to 379 s each on 8 vCPUs (AMD EPYC).", "single points in HSE06, DD-PBE0, HISS, with the search for lower states, in our DFT code, 6 runs (173 atoms): 39 to 54 s each on one H200.", "HSE06 saddle search and single point, in our DFT code, 3 runs (173 atoms): 28 to 38 s each on one H200.", "r²SCAN relaxation and single point, in our DFT code, 3 runs (173 atoms): 221 to 292 s each on 8 vCPUs (AMD EPYC, Intel Xeon).", "HSE06 relaxation and single point, in our DFT code, 3 runs (173 atoms): 27 s each on one H200.", "the whole cell's rough r²SCAN force constants, by finite differences, in our DFT code, 4 runs (173 atoms): 176 to 196 s each on one H200."]}